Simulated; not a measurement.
{"formula": "Sc2Pt3Si5", "space_group": "Ibam", "property": "Bader charges", "method": {"name": "r²SCAN, with Bader's analysis of the density", "program": "our DFT code", "known_error": "In our tests on over 100 crystals, our DFT code's and VASP's mean charges of an element differed by 0.01 e in the median, and by about 0.3 e at most, in perchlorates, where our DFT code's match a calculation with all the electrons."}, "notes": ["Sites are numbered by element in the order of the structure's list, and are given only where an element's atoms differ by 0.05 e or more.", "A Bader charge is not an oxidation state: in a salt it's usually smaller, and in an alloy it also counts how the atoms share the space.", "Our own script averages the atoms' charges, and gives any maximum of the density on a bond between two like atoms of a non-metal or metalloid to those atoms.", "Electrons between the atoms, as in an electride, count as an atom's unless the density has a maximum there.", "The values leave out spin–orbit coupling."], "values": {"mean_charges_e": {"Sc": 1.64, "Pt": -2.25, "Si": 0.69}, "charges_of_unlike_sites_e": {"Pt1": -1.55, "Pt2": -2.59, "Si1": 1.07, "Si2": 0.73, "Si3": 0.46}, "mean_basin_volumes_Å3": {"Sc": 11.6, "Pt": 25.0, "Si": 12.7}}, "structure": {"cell": {"a": 9.988, "b": 10.94, "c": 5.929}, "sites": [["Sc", "8j", 0.2234, 0.3688, 0], ["Pt", "4a", 0, 0, 0.25], ["Pt", "8j", 0.118, 0.6373, 0], ["Si", "4b", 0.5, 0, 0.25], ["Si", "8g", 0, 0.2299, 0.25], ["Si", "8j", 0.1522, 0.1119, 0]], "relaxed_in": "r²SCAN", "starting_structure": "a guess, made by putting other elements into a known structure and scaling its cell"}, "ground_state": {"method": "r²SCAN", "program": "our DFT code", "energy_above_hull_meV_per_atom": 36, "magnetic_order": "none"}, "run_times": {"this_property": ["Our DFT code, r²SCAN single point with Bader charges (20 atoms, 288 k-points): 24 s on 16 vCPUs (Intel Xeon)."]}}